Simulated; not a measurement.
{"series": "Ordered monolayers: R = undecyl; bare AlN(10-10); 3.24 molecules per nm²", "what_changes": "the head", "about": "These values are gathered from the members' own records, and the series may have further members that aren't given here. A pair of members is compared in the methods that have both. The methods disagree on it if two put it in opposite orders, each by more than any stated margin, and it's otherwise too close to tell if one is within that margin. Signs are counted likewise. A percentage is null where the mean size is within the margin. Agreement between methods doesn't show that they're right.", "quantities": [{"quantity": "the energy of the equation, per molecule, in eV", "methods_and_checks": ["Plane-wave PAW DFT in VASP 6.6.1, at 0 K with no vibrations. rev-vdW-DF2 relaxed the structures, and r²SCAN+rVV10, optB88-vdW and BEEF-vdW are single points on those. These calculations missed our marks against measured monolayers, as their changes of work function are off by 69 to 87%, mostly too negative, and their energies are unchecked. A second, harder search of 55 random layers found a packing over 0.1 eV lower for 3 of them, by up to 0.3 eV (16%). It moved their changes of work function, which depend strongly on the packing, by about 0.14 eV (12%) on average, and by up to 1.6 eV."], "members": [{"member": "R–COOH → RCOO* + H*", "rev-vdW-DF2": -5.34, "r²SCAN+rVV10": -5.62, "optB88-vdW": -5.82, "BEEF-vdW": -5.06}, {"member": "R–PO(OH)₂ → RPO₃H* + H*", "note": "Protons moved as it relaxed. In each cell the molecules have given 2 to the face, where by the equation they give 1. The values are of the relaxed structure.", "rev-vdW-DF2": -7.29, "r²SCAN+rVV10": -7.7, "optB88-vdW": -7.83, "BEEF-vdW": -6.86}, {"member": "R–SH → RS* + H*", "rev-vdW-DF2": -3.87, "r²SCAN+rVV10": -4.0, "optB88-vdW": -4.25, "BEEF-vdW": -3.57}], "agreement": {"margin": 0.1, "all methods": {"on_each_member's_sign": {"agree": 3, "disagree": 0}, "on_each_pair's_order": {"agree": 3, "disagree": 0}}, "r²SCAN+rVV10 against rev-vdW-DF2": {"on_each_member's_sign": {"agree": 3, "disagree": 0}, "on_each_pair's_order": {"agree": 3, "disagree": 0}, "mean_difference": -0.273, "mean_absolute_difference_as_percent_of_the_mean_size": 5.0, "mean_absolute_difference_in_changes_between_members_as_percent_of_their_mean_size": 8.2}, "optB88-vdW against rev-vdW-DF2": {"on_each_member's_sign": {"agree": 3, "disagree": 0}, "on_each_pair's_order": {"agree": 3, "disagree": 0}, "mean_difference": -0.467, "mean_absolute_difference_as_percent_of_the_mean_size": 8.5, "mean_absolute_difference_in_changes_between_members_as_percent_of_their_mean_size": 4.7}, "BEEF-vdW against rev-vdW-DF2": {"on_each_member's_sign": {"agree": 3, "disagree": 0}, "on_each_pair's_order": {"agree": 3, "disagree": 0}, "mean_difference": 0.337, "mean_absolute_difference_as_percent_of_the_mean_size": 6.1, "mean_absolute_difference_in_changes_between_members_as_percent_of_their_mean_size": 4.4}}}, {"quantity": "the change of work function, in eV", "methods_and_checks": ["Plane-wave PAW DFT in VASP 6.6.1, at 0 K with no vibrations. rev-vdW-DF2 relaxed the structures, and r²SCAN+rVV10, optB88-vdW and BEEF-vdW are single points on those. These calculations missed our marks against measured monolayers, as their changes of work function are off by 69 to 87%, mostly too negative, and their energies are unchecked. A second, harder search of 55 random layers found a packing over 0.1 eV lower for 3 of them, by up to 0.3 eV (16%). It moved their changes of work function, which depend strongly on the packing, by about 0.14 eV (12%) on average, and by up to 1.6 eV."], "members": [{"member": "R–COOH → RCOO* + H*", "rev-vdW-DF2": -1.48, "r²SCAN+rVV10": -1.48, "optB88-vdW": -1.48, "BEEF-vdW": -1.38}, {"member": "R–PO(OH)₂ → RPO₃H* + H*", "note": "Protons moved as it relaxed. In each cell the molecules have given 2 to the face, where by the equation they give 1. The values are of the relaxed structure.", "rev-vdW-DF2": 0.69, "r²SCAN+rVV10": 0.81, "optB88-vdW": 0.71, "BEEF-vdW": 0.88}, {"member": "R–SH → RS* + H*", "rev-vdW-DF2": -0.86, "r²SCAN+rVV10": -0.83, "optB88-vdW": -0.85, "BEEF-vdW": -0.76}], "agreement": {"margin": 0.3, "all methods": {"on_each_member's_sign": {"agree": 3, "disagree": 0}, "on_each_pair's_order": {"agree": 3, "disagree": 0}}, "r²SCAN+rVV10 against rev-vdW-DF2": {"on_each_member's_sign": {"agree": 3, "disagree": 0}, "on_each_pair's_order": {"agree": 3, "disagree": 0}, "mean_difference": 0.05, "mean_absolute_difference_as_percent_of_the_mean_size": 5.0, "mean_absolute_difference_in_changes_between_members_as_percent_of_their_mean_size": 5.5}, "optB88-vdW against rev-vdW-DF2": {"on_each_member's_sign": {"agree": 3, "disagree": 0}, "on_each_pair's_order": {"agree": 3, "disagree": 0}, "mean_difference": 0.01, "mean_absolute_difference_as_percent_of_the_mean_size": 1.0, "mean_absolute_difference_in_changes_between_members_as_percent_of_their_mean_size": 0.9}, "BEEF-vdW against rev-vdW-DF2": {"on_each_member's_sign": {"agree": 3, "disagree": 0}, "on_each_pair's_order": {"agree": 3, "disagree": 0}, "mean_difference": 0.13, "mean_absolute_difference_as_percent_of_the_mean_size": 12.9, "mean_absolute_difference_in_changes_between_members_as_percent_of_their_mean_size": 4.1}}}]}